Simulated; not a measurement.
{"kind": "a ferroelectric domain wall in a random alloy", "material": "PbTi₀.₅₀₀Zr₀.₅₀₀O₃", "phase": "the tetragonal perovskite (P4mm), whose non-polar parent is cubic", "condition": "on its own relaxed lattice", "wall": "180° wall on (100)", "method": "Plane-wave PAW DFT at 0 K, with no applied field and no zero-point energy, in the DFT code, whose builds are named with the runs below. The main method is r²SCAN+rVV10, on whose forces the structures were relaxed. The periodic cell has 180 sites and two walls, and is 37 Å long. The learned potential PET-MAD proposed some starts and steps.", "no_result": "Even in a single domain the polarisation turned by up to 77° from the host's polar axis, so the cells can't hold this wall.", "run_times": ["r²SCAN+rVV10 relaxation of the unit cell, with starts or steps proposed by the learned potential PET-MAD, and its Berry phases (5 atoms): 31 s on 8 vCPUs (AMD EPYC).", "r²SCAN+rVV10 relaxations and elastic bands of a clean wall in the DFT code, with starts or steps proposed by the learned potential PET-MAD (45 atoms): 1,004 s on 8 vCPUs (AMD EPYC).", "r²SCAN+rVV10 single points, with a search for lower electronic states (45 atoms): 272 s on 8 vCPUs (AMD EPYC).", "r²SCAN+rVV10 relaxations of the alloy's two single domains, in the DFT code, with starts or steps proposed by the learned potential PET-MAD (180 atoms): 1,247 s on 16 vCPUs (Intel Xeon)."]}